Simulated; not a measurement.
{"property": "how strain changes a point defect's energies", "host": "α-quartz", "formula": "SiO2", "defect": "C on a site of Si paired with an interstitial K", "symbol": "C_Si–K_i", "method": "Plane-wave PAW DFT, in a supercell of 144 sites with one k-point away from Γ, Gaussian smearing of 0.01 eV and no symmetry, at 0 K and without vibrations, dispersion or spin–orbit coupling. Each charge starts from its own lowest site, structure and spin, which a search of many sites, rebonded shapes and random moves had found in r²SCAN and HSE06, without strain and with an older build. HSE06 relaxed the atoms to 0.005 eV/Å without strain, and to 0.01 at each strain of the series. DD-r²SCAN and r²SCAN each moved the atoms again, without strain. Each method has its own lattice and elastic constants, and its cutoff's middle is 510 eV in HSE06, 570 eV in DD-r²SCAN and 570 eV in r²SCAN. DD-r²SCAN is a dielectric-dependent global hybrid on r²SCAN, whose 41.7% of exact exchange is the inverse of r²SCAN's optical permittivity. G₀W₀ gives only the slope of the host's gap, on r²SCAN's orbitals and lattice and among 4×4×2 k-points, and warned that its gap or screening isn't converged. Each relaxed cell was searched for lower electronic states, with an open shell's net spin held. A strained one starts from the unstrained structure and magnetic order, so another form may come lower under strain. Dipoles come from the stress less the perfect supercell's, averaged over the defect's own symmetry. Charged formation energies have Kumagai and Oba's correction, with r²SCAN's static permittivity and its slope in the strain. Their dipoles take the band edge's own slope, in place of the program's estimated offset.", "known_error": "Against measurements, and as a share of their mean size, HSE06 missed the volumes of 12 dopants in Si, Ge, GaAs and diamond by 20% on average, the pressure shifts of 16 levels in Si, Ge, GaAs and InP by 19%, and the traceless dipoles of 6 defects in Si and diamond by 26%, with every clear sign right. Most of those levels' shifts are largely the band's own. No other host was checked, and so no oxide or nitride.", "definitions": "Strain and stress are positive in tension. The conventional cell's a lies along x and its b in the plane of x and y, and tensors are listed as xx, yy, zz, yz, xz and xy. The elastic dipole is minus the formation energy's slope in the strain, with the atoms' chemical potentials fixed. The relaxation volume is that energy's slope in the pressure, where 1 Å³ is 6.24 meV/GPa. It's the crystal's change of volume at a fixed number of sites. An atom's listed neighbours are only its nearest, and may leave out bonds that are over about a tenth longer. A charged defect's values depend on where its electrons go, and have the Fermi level tied to the valence band's top unless they name the conduction band. Where a strain splits either edge, dipoles and slopes take its mean, while the series takes the highest valence state and the lowest conduction one. Under biaxial strain the crystal is a film on the named plane with a free face, and under uniaxial stress a bar along the named direction with free sides, both by linear elasticity. Slopes are for the printed orientation under each equivalent plane or direction. The series takes at each sign the one that lowers the energy most, as if the defect could turn. Each charge is oriented and turned by itself, so the difference of two charges' printed slopes needn't be a level's. The values hold only for the printed form and its copies under the host's symmetry. Any form on an unlike site or along an unlike bond wasn't strained, though it can lie close in energy and have slopes of the other sign.", "notes": ["In this host relaxation volumes, and the slopes that follow from them, can depend on the supercell's size. In r²SCAN a larger supercell changed 5 of 14 tested states' relaxation volumes in this host by 12 to 26%.", "A charged state's volume from the pressure series' energies is rough in this host. A level that involves a strongly relaxed state can depend on the cell. ", "By the search it can also take the charge -1 and +2, at which it wasn't strained.", "All the methods share a supercell and k-point that needn't have the host's symmetry. Where an unpaired electron has nearly equal orbitals to choose from, that can pick one or turn the dipole.", "In HSE06 even the far atoms around the charge +1 moved by a mean 0.12 Å, so its dipole probably depends on the supercell.", "The series has no value for the charge +1 at a biaxial strain of +2%, since the whole supercell distorted, so the strained host may not be stable around it."], "host_crystal": {"space_group": "P3_221", "a_b_c_Å": {"HSE06": [4.982, 4.982, 5.467], "DD-r²SCAN": [4.904, 4.904, 5.392], "r²SCAN": [4.919, 4.919, 5.416]}, "volume_per_atom_Å3": {"HSE06": 13.06, "DD-r²SCAN": 12.48, "r²SCAN": 12.61}, "bulk_modulus_GPa": {"HSE06": 32, "DD-r²SCAN": 36, "r²SCAN": 38}, "elastic_constants_in_HSE06_GPa": {"C11": 87, "C12": -3, "C13": 7, "C14": 20, "C24": -20, "C33": 94, "C44": 55, "C56": 20, "C66": 45}, "band_gap_eV": {"HSE06": 7.7, "DD-r²SCAN": 10.63, "r²SCAN": 6.61}, "gap_under_pressure_meV_per_GPa": {"HSE06": 105.0, "DD-r²SCAN": 129.0, "r²SCAN": 93.1, "G₀W₀": 77.2}, "dipole_to_add_per_unit_charge_for_the_conduction_band_in_HSE06_eV": [3.5, 3.5, 3.0, 0.0, 0.0, 0.0]}, "states": [{"charge": 1, "net_spin_μB": 0, "structure_in_HSE06": {"point_group_within_0.1_Å": "1", "in_words": "One K lies between the sites, with 4 O at 2.39 to 2.50 Å, 2 O at 2.79 to 2.82 Å, 1 C at 2.95 Å, 4 Si at 3.02 to 3.14 Å, 1 O at 3.07 Å and 1 Si at 3.32 Å. One C has 4 O at 1.35 to 1.43 Å, and lies 0.48 Å from a site of Si, which in the perfect crystal has 4 neighbours at a mean 1.61 Å. One O has 1 C at 1.43 Å and 1 Si at 1.66 Å, and lies 0.64 Å from a site of O, which in the perfect crystal has 2 neighbours at a mean 1.61 Å. The host's other largest moves are O by 0.59 Å, O by 0.54 Å, O by 0.48 Å and Si by 0.47 Å.", "nearest_atoms_Å": ["C -0.27 -1.29 0.22", "O -0.78 -0.09 -0.34", "K 1.14 1.30 0.00", "O -1.10 -1.73 1.18", "O -0.13 -2.21 -0.76", "O 0.99 -0.98 0.82", "Si -1.52 0.90 -1.45", "O 1.54 3.41 1.27", "O 3.09 2.56 -0.74", "O -0.39 1.75 -2.29", "O 2.73 0.36 -2.13", "O -0.18 1.98 2.68", "Si 0.09 3.44 2.03", "Si 2.78 3.82 0.27", "Si 2.23 -1.18 1.91", "Si 3.87 1.34 -1.50", "O 3.58 -1.35 1.06"]}, "Bader_charges_and_volumes_in_HSE06": "K +0.85 e and 16.6 Å³; C +2.32 e and 2.2 Å³; O -1.42 e and 14.0 Å³; the perfect host's O -1.68 e and 18.2 Å³; the perfect host's Si +3.35 e and 2.7 Å³", "elastic_dipole_eV": {"HSE06": [-3.1, -1.1, -7.4, -0.3, 0.4, 4.0], "DD-r²SCAN": [-0.9, 1.0, -5.8, 0.0, 0.2, 4.6], "r²SCAN": [0.7, 2.1, -4.3, 0.2, -0.1, 5.0]}, "relaxation_volume_Å3": {"HSE06": -18.2, "DD-r²SCAN": -7.3, "r²SCAN": -0.8}, "relaxation_volume_with_the_Fermi_level_at_the_conduction_band_Å3": {"HSE06": -1.4, "DD-r²SCAN": 13.4, "r²SCAN": 14.1}, "slopes_of_the_formation_energy": {"meV_per_%_of_biaxial_strain": {"(0 0 1)": {"HSE06": 31, "DD-r²SCAN": -10, "r²SCAN": -37}}, "meV_per_%_of_strain_under_uniaxial_stress": {"[1 0 0]": {"HSE06": 25, "DD-r²SCAN": 7, "r²SCAN": -7}, "[1 1 0]": {"HSE06": -25, "DD-r²SCAN": -55, "r²SCAN": -71}, "[0 1 0]": {"HSE06": 45, "DD-r²SCAN": 35, "r²SCAN": 31}}}}, {"charge": 0, "net_spin_μB": 1, "structure_in_HSE06": {"point_group_within_0.04_Å": "1", "in_words": "One C lies between the sites, with 3 O at 1.32 to 1.38 Å. One K lies between the sites, with 1 O at 2.36 Å, 6 O at 2.53 to 2.83 Å, 2 Si at 3.06 to 3.13 Å, 1 C at 3.06 Å and 1 Si at 3.36 Å. One O lies between the sites, with 1 C at 1.38 Å and 1 Si at 1.64 Å. A site of O, which in the perfect crystal has 2 neighbours at a mean 1.61 Å, is empty, with 1 Si at 1.63 Å from its middle. A site of Si, which in the perfect crystal has 4 neighbours at a mean 1.61 Å, is empty, with 1 O at 1.41 Å and 1 O at 1.82 Å from its middle. A site of O, which in the perfect crystal has 2 neighbours at a mean 1.61 Å, is empty, with 1 Si at 1.88 Å from its middle. In all, the count of empty sites is 3, and that of guests and atoms off their own sites 4. The host's other largest moves are O by 0.61 Å, O by 0.55 Å, O by 0.50 Å and O by 0.44 Å. The largest moments, in μB, are 0.55 on C, 0.12 on O, 0.11 on O and 0.10 on O.", "nearest_atoms_Å": ["C 1.46 -0.65 -0.47", "O -0.14 1.88 0.50", "K -1.28 -0.17 0.82", "O 0.24 -0.92 -1.06", "O 2.00 0.49 -0.85", "O 1.44 -0.80 0.90", "Si -0.46 2.60 1.82", "Si -0.30 -2.28 -1.80", "O -0.86 -3.31 -0.72", "O -1.60 1.77 2.75", "O -3.74 -0.96 1.26", "O -1.16 4.06 1.52", "O -1.83 -1.96 2.70", "O 0.79 2.81 2.86", "O -3.47 0.74 -0.70", "Si -3.23 -2.33 1.97", "Si -4.57 -0.07 0.17"]}, "Bader_charges_and_volumes_in_HSE06": "C +1.79 e and 5.9 Å³; K +0.85 e and 17.6 Å³; O -1.43 e and 14.2 Å³", "elastic_dipole_eV": {"HSE06": [7.9, 6.8, 1.0, 5.0, -8.2, -3.2], "DD-r²SCAN": [10.2, 7.8, 1.8, 4.8, -8.4, -1.6], "r²SCAN": [10.9, 8.4, 2.4, 4.7, -7.7, -0.7]}, "relaxation_volume_Å3": {"HSE06": 27.6, "DD-r²SCAN": 30.9, "r²SCAN": 32.1}, "slopes_of_the_formation_energy": {"meV_per_%_of_biaxial_strain": {"(0 0 1)": {"HSE06": -146, "DD-r²SCAN": -177, "r²SCAN": -187}}, "meV_per_%_of_strain_under_uniaxial_stress": {"[1 0 0]": {"HSE06": -57, "DD-r²SCAN": -69, "r²SCAN": -76}, "[1 1 0]": {"HSE06": -74, "DD-r²SCAN": -92, "r²SCAN": -96}, "[0 1 0]": {"HSE06": -78, "DD-r²SCAN": -65, "r²SCAN": -62}}}}], "levels": [{"transition": "(+1/0)", "above_the_valence_band_eV": {"HSE06": 5.09, "DD-r²SCAN": 7.01, "r²SCAN": 4.33}, "growth_of_its_distance_from_the_valence_band_meV_per_GPa": {"HSE06": 286, "DD-r²SCAN": 238, "r²SCAN": 205}, "growth_of_its_distance_from_the_conduction_band_meV_per_GPa": {"HSE06": -181, "DD-r²SCAN": -109, "r²SCAN": -112}}], "agreement_of_the_methods": "Each of the defect's volumes and slopes has 3 methods. Of the 13 that aren't close to zero, they differ on the sign of 3 (the volume of the charge +1 at the conduction band, the biaxial slope for the charge +1 on (0 0 1) and the uniaxial slope for the charge +1 on [1 0 0]), and their range is a median 32% of the largest size. They agree on the order of the charges' volumes.", "series_in_HSE06": {"hydrostatic_pressure": {"volume_change_%": [-1.5, 0.0, 1.5], "pressure_GPa": [0.52, 0.0, -0.45], "band_gap_eV": [7.754, 7.702, 7.649], "charge_+1": {"change_in_formation_energy_meV": [-46, 0, 71], "the_same_at_the_conduction_band_meV": [5, 0, 18], "mean_distance_from_K_to_its_4_nearest_O_Å": [2.435, 2.438, 2.441], "mean_distance_from_C_to_its_4_nearest_O_Å": [1.387, 1.389, 1.39]}, "charge_0": {"change_in_formation_energy_meV": [89, 0, -74], "mean_distance_from_C_to_its_3_nearest_O_Å": [1.356, 1.357, 1.359], "mean_distance_from_K_to_its_3_nearest_O_Å": [2.493, 2.506, 2.515]}, "(+1/0)_above_the_valence_band_eV": [5.223, 5.088, 4.943]}, "biaxial_strain_on_(0 0 1)": {"strain_%": [-2.0, -1.0, 0.0, 1.0, 2.0], "stress_GPa": [-1.82, -0.88, 0.0, 0.78, 1.53], "volume_change_per_unit_strain": 1.85, "band_gap_eV": [7.834, 7.768, 7.702, 7.633, 7.55], "rise_of_the_valence_top_beyond_its_mean_slope_meV": [-1, -1, 0, 4, 21], "charge_+1": {"change_in_formation_energy_meV": [-9, -19, 0, 55, null], "the_same_at_the_conduction_band_meV": [122, 47, 0, -14, null], "mean_distance_from_K_to_its_4_nearest_O_Å": [2.436, 2.437, 2.438, 2.44, null], "mean_distance_from_C_to_its_4_nearest_O_Å": [1.386, 1.387, 1.389, 1.39, null]}, "charge_0": {"change_in_formation_energy_meV": [331, 156, 0, -131, -226], "mean_distance_from_C_to_its_3_nearest_O_Å": [1.354, 1.356, 1.357, 1.359, 1.361], "mean_distance_from_K_to_its_3_nearest_O_Å": [2.471, 2.488, 2.506, 2.519, 2.53]}, "(+1/0)_above_the_valence_band_eV": [5.429, 5.263, 5.088, 4.903, null]}, "uniaxial_stress_along_[1 0 0]_unless_another_is_named": {"strain_%": [-1.0, 0.0, 1.0], "stress_GPa": [-0.8, 0.0, 0.8], "volume_change_per_unit_strain": 0.89, "band_gap_eV": [7.733, 7.702, 7.657], "rise_of_the_valence_top_beyond_its_mean_slope_meV": [0, 0, 13], "charge_+1": {"direction": ["[0 1 0]", null, "[1 1 0]"], "change_in_formation_energy_meV": [-46, 0, 1], "the_same_at_the_conduction_band_meV": [-15, 0, -44], "mean_distance_from_K_to_its_4_nearest_O_Å": [2.442, 2.438, 2.438], "mean_distance_from_C_to_its_4_nearest_O_Å": [1.389, 1.389, 1.389]}, "charge_0": {"direction": ["[1 0 0]", null, "[0 1 0]"], "change_in_formation_energy_meV": [64, 0, -80], "mean_distance_from_C_to_its_3_nearest_O_Å": [1.356, 1.357, 1.358], "mean_distance_from_K_to_its_3_nearest_O_Å": [2.499, 2.506, 2.511]}, "(+1/0)_above_the_valence_band_eV": [5.198, 5.088, 5.008]}}, "run_times": ["HSE06 relaxation and search for lower states of the perfect supercell, in the DFT code (144 atoms): 24 s on one H200.", "HSE06 relaxation and search for lower states, in the DFT code, 2 runs (145 atoms): 27 to 29 s each on one H100.", "HSE06 relaxations and searches for lower states under strain of the perfect supercell, in the DFT code, 2 runs (144 atoms): 36 to 37 s each on one H100.", "HSE06 relaxations and searches for lower states under strain of the perfect supercell, in the DFT code, 3 runs (144 atoms): 38 to 68 s each on one H200.", "HSE06 relaxations and searches for lower states under strain, in the DFT code, 2 runs (145 atoms): 167 to 175 s each on one H100.", "DD-r²SCAN relaxation and search for lower states of the perfect supercell, in the DFT code (144 atoms): 47 s on one H200.", "DD-r²SCAN relaxation and search for lower states, in the DFT code, 2 runs (145 atoms): 37 to 39 s each on one H100.", "r²SCAN relaxation and search for lower states of the perfect supercell, in the DFT code (144 atoms): 97 s on 8 vCPUs (AMD EPYC).", "r²SCAN relaxation and search for lower states, in the DFT code, 2 runs (145 atoms): 145 to 261 s each on 8 vCPUs (AMD EPYC 9755)."]}